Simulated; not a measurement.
{"formula": "TlEu2S3", "space_group": "P-3m1", "property": "magnetic ground state among collinear orders", "method": {"name": "r²SCAN+rVV10", "program": "dft", "known_error": "On compounds whose moments are Eu's in our tests, it told rightly whether a magnet has a net moment or is an antiferromagnet in 40 of 65, gave a net moment to 25 of the 51 antiferromagnets, and gave moments to all 6 that have no magnetic order. Its competing phases and elements may have used any of our builds. Put on one zero, their energies agreed within 0.13 meV per atom in nine of ten, but about one magnetic run in fifty ended in another state."}, "notes": ["The moments are spins alone, and a site's is that within a sphere whose radius is about 0.4 of its atom's shortest bond.", "A label such as S1 counts that element's sites, in the structure's order.", "The values with spin–orbit coupling rest on a further run, with no atom moved and the spins started along c. All the others leave it out.", "r²SCAN can make the volume of a compound of divalent Eu 5% too small."], "caution": "Some of these results are doubtful; see the notes after them.", "values": {"magnetic_order": "antiferromagnetic", "kind_of_order_is_decided_in_this_method": false, "net_moment_μB_per_formula_unit": 0.0, "site_moments_μB": {"Eu": [6.48, -6.48], "S1": [0.09, -0.09], "S2": [0.07, -0.07]}, "with_spin_orbit": {"sizes_of_spin_moments_μB": {"Eu": 6.46}}, "without_it_on_the_same_k_points": {"sizes_of_spin_moments_μB": {"Eu": 6.48}}, "list_of_orders": [{"order": "the ground state's order (spins opposed in none of the Eu–Eu pairs at 4.15 Å, none at 4.22 Å, none at 5.92 Å and all at 7.57 Å)", "energy_meV_per_magnetic_atom": -0.6}, {"order": "parallel spins", "energy_meV_per_magnetic_atom": 0}, {"order": "spins opposed in 1/3 of the Eu–Eu pairs at 4.15 Å, 1/6 at 4.22 Å, half at 5.92 Å and 1/3 at 7.57 Å", "energy_meV_per_magnetic_atom": 11.3}, {"order": "spins opposed in none of the Eu–Eu pairs at 4.15 Å, all at 4.22 Å, all at 5.92 Å and none at 7.57 Å", "energy_meV_per_magnetic_atom": 14.3}]}, "structure": {"cell": {"a": 4.151, "c": 10.652}, "sites": [["Tl", "1a", 0, 0, 0], ["Eu", "2d", "1/3", "2/3", 0.3371], ["S", "1b", 0, 0, 0.5], ["S", "2d", "1/3", "2/3", 0.7958]], "relaxed_in": "r²SCAN+rVV10", "starting_structure": "a guess, made by putting other elements into another crystal's structure, and relaxing or resizing it with learned potentials"}, "ground_state": {"method": "r²SCAN+rVV10", "program": "dft", "energy_above_hull_meV_per_atom": 0}, "notes_on_the_results": {"notes": ["By their coarse meshes of k-points, the list's energies can be several meV off.", "The magnetic order is undecided, since the lowest states are too close to rank with confidence. One of them has a net moment of 13.0 μB per formula unit, and the values are for another. Spins are parallel out to 7.23 Å, and opposed in all of the Eu–Eu pairs at 7.57 Å and in none at 8.30 Å. The spins form (001) layers 3.5 to 7.2 Å apart, two up and two down. The pairs that S bridges at over 140° are Eu–S–Eu at 5.92 Å (180°), all parallel.", "This is the lowest state found from 14 collinear starts. The list's distances and energies, per Eu, are from rougher runs with fewer k-points, on the structure relaxed from parallel spins. With the full k-points, and relaxed only where that promised a gain, this state lies 0.5 meV per Eu below parallel spins. Relaxing this order promised next to no gain, so its structure is the one to which the parallel start relaxed. The list leaves out further states, from +14.6 up.", "r²SCAN puts europium's filled 4f states too high, which often closes a gap. In that functional the crystal's electrons nearly fill whole bands, so the real one may well be a semiconductor.", "r²SCAN+rVV10 can choose the wrong magnetic order in a metal."]}}